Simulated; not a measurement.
{"material": "Pnma NiGe(001) on I-42m NiSi₃P₄(100)", "family": "metals on semiconductors and insulators", "design": {"substrate": "NiSi3P4", "film": "NiGe", "fit": 1}, "method": "One abrupt interface between two stoichiometric slabs in vacuum, at 0 K, with the film strained to the substrate. Indices are on the axes of each space group's standard setting. Each crystal was relaxed beforehand in r²SCAN+rVV10 in VASP. The learned potential PET-MAD ranked its faces and endings, and with D3 chose the arrangement, and but for magnetic metals and some other magnets set the film's thinning and inner displacements and each slab's far face, which DFT holds as they are. r²SCAN+rVV10 in our DFT code (PAW, 480 eV, dipole correction) relaxed up to 6 Å on each side of the interface, and the same atoms of each slab alone, for up to three pairs of endings. The values are those of the pair with the highest work of separation less the cost of its two cuts, which is the potential's less what the bare slabs gain in DFT. Band edges are those of the unstrained bulk crystals in HSE06, plus any spin–orbit shift from r²SCAN in VASP, lined up by the atoms' potentials in each slab's middle, and followed to the interface along any field there.", "check_against_measurements": {"summary": "The barriers were compared with published measurements on 249 pairs, whatever face was measured and with a pair's two barriers related by its measured gap, and were 0.45 eV off for electrons and 0.53 for holes (root mean square), with the largest misses on wide gaps. Their differences between two substrates under one metal beat predicting none, though for electrons only narrowly without the gaps of over 5 eV, but those between two metals on one substrate didn't: they were 0.44 eV off against 0.38, though 70% of those measured at 0.2 eV or more had the right sign. The works were compared with those of 62 pairs, mostly from liquid drops on ceramics or glass and then raised by 28% (the median by which the solid metals' calculated surface energies exceed their liquids' measured surface tensions), and were 0.76 J/m² too high on average, most of all on nitrides, SiC and diamond, and their differences were worse than predicting none (1.04 against 0.54 J/m²). The dipole is unchecked. Where two metals' barriers were calculated to differ by 0.65 eV or more, the measured difference was typically a third of that, so a ranking of metals is the calculation's, and may not hold in real contacts. The 25 electron barriers that were calculated at 0.6 eV or less, with 1.5 eV or more for holes, were 0.5 eV too low on average. About a fifth of the library was added after this comparison: most of its magnets, ordered alloys and semimetals, every crystal of over 24 atoms, and those with Pr, Nd or a noble gas. Eleven electron barriers with those metals, seven of them Cr's, were then 0.77 eV off, or 0.43 without Cr on BN, which was 2.2 eV too low. Three more were stopped unfinished.", "properties": {"electron barrier": {"bar": "missed, with an error in a change of substrate of 0.63 eV, against a bar of 0.40 and 1.31 for predicting no change", "least_change_taken_as_resolved": "0.65 eV"}, "hole barrier": {"bar": "missed, with an error in a change of substrate of 0.80 eV, against a bar of 0.40 and 1.71 for predicting no change", "least_change_taken_as_resolved": "0.8 eV"}}, "failed": {"a barrier's change between two metals on one substrate": "an error of 0.44 eV, against a bar of 0.40 and 0.38 for predicting no change", "work of separation": "an error in a change of 1.04 J/m², against a bar of 0.45 and 0.54 for predicting no change"}}, "warnings": ["Nothing tests how far the two crystals would react in time, or whether this interface could be grown. Other faces, endings or oxygen contents can give very different values."], "caution": "Some of these results are doubtful; see the notes after them.", "substrate": {"formula": "NiSi3P4", "space_group": "I-42m", "lattice_lengths_A": [5.155, 5.155, 10.338], "face": "(100)", "cells_in_the_ending": 1, "outer_planes_before_relaxing": "P₂, NiSi₃ at 1.3 Å, P₄ at 2.6 Å (the cut goes through a plane of P₄, and leaves it partly filled, with P₂)", "on_the_relaxed_bare_face": "each element's outermost atom lies at a depth of 0.0 Å for P, 1.1 Å for Si and 1.3 Å for Ni", "hse06_gap_eV": 0.91, "r2scan_rvv10_gap_without_spin_orbit_coupling_eV": 0.42, "spin_orbit_coupling_included": false, "bare_ionisation_energy_eV": 5.66, "bare_electron_affinity_eV": 4.75}, "film": {"formula": "NiGe", "space_group": "Pnma", "lattice_lengths_A": [5.315, 3.426, 5.777], "face": "(001)", "cells_in_the_ending": 1, "outer_planes_before_relaxing": "Ge, Ni at 0.6 Å, Ni at 1.3 Å, Ge at 1.9 Å", "on_the_relaxed_bare_face": "each element's outermost atom lies at a depth of 0.0 Å for Ge and 0.7 Å for Ni", "note": "The lattice lengths are the unstrained crystal's, and the bare levels the strained film's.", "bare_work_function_eV": 4.64}, "fit": "3 cells of NiGe(001) on 1 of NiSi₃P₄(100), with [100] along [010], in 53.3 Å² and 120 atoms; the film is strained by +0.6% and −3.0% in the plane and +1.8% along its normal", "values": {"electron_barrier_eV": 0.61, "hole_barrier_eV": 0.31, "work_of_separation_J_per_m2": 2.01, "shortest_distance_across_A": 2.2, "interface_dipole_eV": -0.72}, "standard_errors": {"electron_barrier_eV": 0.2, "hole_barrier_eV": 0.2, "interface_dipole_eV": 0.2}, "definitions": {"electron_barrier_eV": "The substrate's conduction edge less the Fermi level.", "hole_barrier_eV": "The Fermi level less the substrate's valence edge.", "work_of_separation_J_per_m2": "The energy to part the interface into two relaxed slabs, with the film still strained.", "shortest_distance_across_A": "The shortest distance between an atom of the substrate and one of the film.", "interface_dipole_eV": "How far joining raises the film's levels against the substrate's, from where a common vacuum level puts them.", "standard_errors": "Rough allowances for tied endings, a field in a slab, charge in r²SCAN's bands or a semimetal's gap on the k-mesh. They aren't statistical, and leave out the method's own error."}, "search": ["the learned potential PET-MAD, with D3's dispersion, relaxed 30 placings of 2 pairs of endings, and has a work of separation of 2.14 J/m² for this one", "NiSi₃P₄ ends, before relaxing and in one cell of its face, in P₂, NiSi₃ at 1.3 Å, P₄ at 2.6 Å (the cut goes through a plane of P₄, and leaves it partly filled, with P₂)", "NiGe ends, before relaxing and in one cell of its face, in Ge, Ni at 0.6 Å, Ni at 1.3 Å, Ge at 1.9 Å"], "other_endings": ["in the same DFT with NiSi₃P₄ ending in another arrangement of the same planes, which ranks 0.27 J/m² behind: electron barrier 0.58 eV, hole barrier 0.34 eV, dipole −0.38 eV and work of separation 1.57 J/m², with a bare ionisation energy of 5.35 eV for NiSi₃P₄ and Ni–P nearest across (its joined cell's furthest atom, of Ni, moved 1.04 Å; less sure, for charge in r²SCAN's own bands, states deep in a bare slab's gap and a rearranged bare slab)"], "bonding": "shortest distance across 2.20 Å (Ni–P, the film's atom first); contacts within 1.17 times their covalent radii and 0.7 Å of both atoms' shortest: Ni–P 5.6 per nm² at 2.20–2.45 Å, Ge–P 5.6 per nm² at 2.28–2.64 Å, Ge–Ni 1.9 per nm² at 2.32 Å, Ge–Si 1.9 per nm² at 2.39 Å, Ni–Si 1.9 per nm² at 2.41 Å", "structure": {"cell_A": [[5.155, 0.0, 0.0], [0.0, 10.338, 0.0], [0.0, 0.0, 48.0]], "symbols": "P P Ni Si Si Si P P P P Ni Si Si Si P P P P Ni Si Si Si P P P P Ni Si Si Si P P P P Ni Si Si Si P P P P Ni Si Si Si P P P P Ni Si Si Si P P P P Ni Si Si Si P P P P Ni Si Si Si P P Ge Ni Ni Ge Ge Ni Ni Ge Ge Ni Ni Ge Ge Ni Ni Ge Ge Ni Ni Ge Ge Ni Ni Ge Ge Ni Ni Ge Ge Ni Ni Ge Ge Ni Ni Ge Ge Ni Ni Ge Ge Ni Ni Ge Ge Ni Ni Ge", "substrate_atoms": 72, "positions_from_the_learned_potential_A": [[0.66, 3.82, 6.8], [4.31, 2.11, 6.82], [4.63, 0.56, 8.31], [4.82, 5.4, 8.17], [2.99, 7.22, 7.75], [2.53, 2.88, 7.97], [3.95, 8.95, 9.09], [1.31, 1.27, 9.11], [3.64, 4.07, 9.57], [1.39, 6.36, 9.3], [2.43, 5.26, 10.86], [2.65, 10.29, 10.4], [5.05, 2.52, 10.45], [0.14, 7.8, 10.5], [1.21, 3.82, 11.82], [3.9, 6.49, 11.8], [1.3, 9.16, 11.86], [3.89, 1.19, 11.85], [0.0, 0.0, 13.11], [0.0, 5.17, 13.11], [2.58, 7.75, 13.11], [2.58, 2.58, 13.11], [3.91, 9.11, 14.36], [1.25, 1.23, 14.36], [3.82, 3.94, 14.44], [1.33, 6.4, 14.44], [2.58, 5.17, 15.69], [2.58, 0.0, 15.69], [5.15, 2.58, 15.69], [0.0, 7.75, 15.69], [1.33, 3.94, 16.93], [3.82, 6.4, 16.93], [1.25, 9.11, 17.02], [3.91, 1.23, 17.02], [0.0, 0.0, 18.27], [5.15, 5.17, 18.27], [2.58, 7.75, 18.27], [2.58, 2.58, 18.27], [3.91, 9.11, 19.51], [1.25, 1.23, 19.51], [3.82, 3.94, 19.6], [1.33, 6.4, 19.6], [2.58, 5.17, 20.84], [2.58, 0.0, 20.84], [0.0, 2.58, 20.84], [0.0, 7.75, 20.84], [1.33, 3.94, 22.09], [3.82, 6.4, 22.09], [1.25, 9.11, 22.18], [3.91, 1.23, 22.18], [0.0, 0.0, 23.42], [0.0, 5.17, 23.42], [2.58, 7.75, 23.42], [2.58, 2.58, 23.42], [3.92, 9.09, 24.67], [1.25, 1.22, 24.62], [3.79, 3.97, 24.77], [1.32, 6.42, 24.75], [2.62, 5.26, 26.01], [2.53, 10.28, 25.97], [0.02, 2.58, 25.92], [0.01, 7.75, 26.07], [1.26, 4.0, 27.13], [3.74, 6.58, 27.37], [1.35, 9.02, 27.4], [3.95, 1.16, 27.21], [4.88, 10.01, 28.52], [5.0, 5.14, 28.53], [3.18, 8.35, 28.89], [2.52, 2.52, 28.29], [1.31, 1.02, 29.34], [3.67, 3.79, 29.74], [3.79, 0.68, 41.2], [2.34, 2.41, 40.61], [4.86, 2.41, 40.08], [1.22, 0.68, 39.49], [3.26, 2.41, 38.4], [4.79, 0.68, 37.77], [2.2, 0.69, 37.17], [0.66, 2.41, 36.49], [3.79, 0.68, 35.48], [2.26, 2.42, 34.83], [4.83, 2.42, 34.23], [1.26, 0.66, 33.6], [3.19, 2.36, 32.51], [4.74, 0.7, 32.07], [2.12, 0.48, 31.36], [0.4, 2.52, 30.8], [3.79, 4.13, 41.2], [2.34, 5.85, 40.61], [4.86, 5.85, 40.08], [1.22, 4.13, 39.49], [3.26, 5.85, 38.4], [4.79, 4.13, 37.77], [2.2, 4.13, 37.17], [0.66, 5.85, 36.49], [3.8, 4.15, 35.48], [2.26, 5.89, 34.8], [4.83, 5.88, 34.21], [1.22, 4.15, 33.56], [3.13, 5.97, 32.5], [4.78, 4.44, 31.91], [2.18, 4.13, 31.33], [0.96, 5.95, 30.46], [3.79, 7.57, 41.2], [2.34, 9.3, 40.61], [4.86, 9.3, 40.08], [1.22, 7.58, 39.49], [3.26, 9.3, 38.4], [4.79, 7.58, 37.77], [2.2, 7.58, 37.17], [0.66, 9.3, 36.49], [3.82, 7.56, 35.52], [2.28, 9.25, 34.84], [4.85, 9.28, 34.25], [1.24, 7.6, 33.48], [3.33, 9.21, 32.51], [4.81, 7.38, 31.83], [2.22, 7.82, 31.0], [0.37, 9.25, 30.61]], "relaxed_positions_A": [[0.66, 3.82, 6.8], [4.31, 2.11, 6.82], [4.63, 0.56, 8.31], [4.82, 5.4, 8.17], [2.99, 7.22, 7.75], [2.53, 2.88, 7.97], [3.95, 8.95, 9.09], [1.31, 1.27, 9.11], [3.64, 4.07, 9.57], [1.39, 6.36, 9.3], [2.43, 5.26, 10.86], [2.65, 10.29, 10.4], [5.05, 2.52, 10.45], [0.14, 7.8, 10.5], [1.21, 3.82, 11.82], [3.9, 6.49, 11.8], [1.3, 9.16, 11.86], [3.89, 1.19, 11.85], [0.0, 0.0, 13.11], [0.0, 5.17, 13.11], [2.58, 7.75, 13.11], [2.58, 2.58, 13.11], [3.91, 9.11, 14.36], [1.25, 1.23, 14.36], [3.82, 3.94, 14.44], [1.33, 6.4, 14.44], [2.58, 5.17, 15.69], [2.58, 0.0, 15.69], [5.15, 2.58, 15.69], [0.0, 7.75, 15.69], [1.33, 3.94, 16.93], [3.82, 6.4, 16.93], [1.25, 9.11, 17.02], [3.91, 1.23, 17.02], [0.0, 0.0, 18.27], [5.15, 5.17, 18.27], [2.58, 7.75, 18.27], [2.58, 2.58, 18.27], [3.91, 9.11, 19.51], [1.25, 1.23, 19.51], [3.82, 3.94, 19.6], [1.33, 6.4, 19.6], [2.58, 5.17, 20.84], [2.58, 0.0, 20.84], [0.0, 2.58, 20.84], [0.0, 7.75, 20.84], [1.33, 3.94, 22.09], [3.82, 6.4, 22.09], [1.25, 9.11, 22.18], [3.91, 1.23, 22.18], [0.0, 0.0, 23.42], [0.0, 5.17, 23.42], [2.58, 7.75, 23.42], [2.58, 2.58, 23.42], [3.93, 9.08, 24.68], [1.27, 1.21, 24.62], [3.8, 3.96, 24.78], [1.33, 6.4, 24.76], [2.6, 5.24, 26.04], [2.54, 10.28, 25.99], [0.04, 2.57, 25.92], [0.02, 7.73, 26.07], [1.28, 3.98, 27.17], [3.76, 6.55, 27.38], [1.34, 9.01, 27.41], [3.97, 1.17, 27.21], [4.89, 10.02, 28.56], [5.03, 5.14, 28.56], [3.16, 8.33, 28.9], [2.56, 2.51, 28.34], [1.35, 1.0, 29.36], [3.67, 3.8, 29.8], [3.76, 0.71, 41.27], [2.31, 2.43, 40.67], [4.83, 2.43, 40.14], [1.19, 0.71, 39.56], [3.23, 2.43, 38.46], [4.76, 0.71, 37.83], [2.17, 0.71, 37.24], [0.63, 2.43, 36.55], [3.78, 0.72, 35.55], [2.22, 2.45, 34.91], [4.79, 2.47, 34.29], [1.24, 0.68, 33.67], [3.15, 2.36, 32.59], [4.72, 0.72, 32.17], [2.1, 0.49, 31.45], [0.45, 2.45, 30.87], [3.76, 4.15, 41.27], [2.31, 5.88, 40.67], [4.83, 5.88, 40.14], [1.19, 4.16, 39.56], [3.23, 5.88, 38.46], [4.76, 4.16, 37.83], [2.17, 4.16, 37.24], [0.63, 5.88, 36.55], [3.77, 4.18, 35.56], [2.22, 5.92, 34.86], [4.8, 5.87, 34.25], [1.21, 4.17, 33.59], [3.11, 5.97, 32.54], [4.77, 4.43, 31.9], [2.18, 4.12, 31.38], [1.02, 5.95, 30.48], [3.76, 7.6, 41.27], [2.31, 9.32, 40.67], [4.83, 9.33, 40.14], [1.19, 7.6, 39.56], [3.23, 9.33, 38.46], [4.76, 7.6, 37.83], [2.17, 7.6, 37.24], [0.63, 9.33, 36.55], [3.8, 7.58, 35.57], [2.25, 9.27, 34.91], [4.82, 9.32, 34.33], [1.2, 7.62, 33.52], [3.33, 9.21, 32.56], [4.82, 7.35, 31.84], [2.21, 7.84, 31.06], [0.32, 9.29, 30.68]], "largest_force_eV_per_A": 0.065}, "notes_on_the_results": {"known_limit": "Against measurements of liquid metals on crystals with a gap, this method's works of separation did worse than predicting no change. They are those of ideal, clean faces, and can be many times the measured ones, above all on diamond, SiC and nitrides. Our DFT code often warns that a k-mesh, which is shifted off Γ, lacks the crystal's symmetry. For 107 bulk crystals with that warning, the HSE06 gaps were within 0.1 eV of VASP's. Its effect on the slabs is untested. ", "warnings": ["Alone, the slab of NiSi₃P₄ carries a field, by which its bare levels were moved 0.22 eV.", "Alone, the slab of NiSi₃P₄ has states deep in its gap, as a face that isn't fully reconstructed does. Its bare levels, the dipole and the work may therefore be far from a real surface's, and so may the line-up where the crystals hardly bond.", "The Fermi level has reached r²SCAN's own valence band, whose carriers hold it back, so the barriers are less sure. The edges are read just behind the relaxed atoms.", "Alone, the slab of NiSi₃P₄ has rearranged, moving an atom of Si by 1.2 Å, much as in the joined cell. Its bare levels are that slab's, and the work is measured against it."]}, "run_times": ["structure search with the learned potential PET-MAD and D3 (120 atoms): 250 s on 16 vCPUs (AMD EPYC).", "r²SCAN+rVV10 potentials and edges of a bulk crystal in our DFT code (8 atoms): 7 s on 16 vCPUs (Intel Xeon).", "HSE06 band edges of a bulk crystal in our DFT code (8 atoms): 8 s on 16 vCPUs (AMD EPYC).", "r²SCAN+rVV10 relaxation of a slab in our DFT code, 5 runs (48 to 120 atoms): 89 to 268 s each on 16 vCPUs (AMD EPYC, Intel Xeon).", "r²SCAN+rVV10 single point of a slab in our DFT code, 5 runs (48 to 120 atoms): 88 to 376 s each on 16 vCPUs (AMD EPYC, Intel Xeon)."]}